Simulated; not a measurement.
{"formula": "GdNpO5", "space_group": "C2/c", "property": "altermagnetism and spin splitting", "method": {"name": "r²SCAN", "program": "dft", "known_error": "Its classing of a given order agreed with a second analysis for all 137 antiferromagnets in our tests, so it is as sure as the calculated order and structure."}, "notes": ["These values belong to the calculated collinear order, which may well not be the real one, and another order would have others.", "The values leave out spin–orbit coupling.", "The remaining notes are on the crystal's structure and ground state.", "The gap in r²SCAN is typically 20 to 30% too narrow, by our tests.", "With spin–orbit coupling a gap in r²SCAN is usually too narrow, so it needn't be nearer the real one than the gap without.", "r²SCAN can choose the wrong magnetic order, or give one to a crystal that really has none."], "caution": "The crystal's structure or ground state is in some doubt; see the notes after the results.", "structure": {"cell": {"a": 9.261, "b": 6.553, "c": 8.099, "beta": 115.95}, "sites": [["Gd", "4e", 0, 0.4568, 0.25], ["Np", "4a", 0, 0, 0], ["O", "4e", 0, 0.1086, 0.25], ["O", "8f", 0.0071, 0.2994, 0.9639], ["O", "8f", 0.2259, 0.0119, 0.6162]], "relaxed_in": "r²SCAN", "starting_structure": "a guess, made by putting other elements into another crystal's structure, and relaxing or resizing it with learned potentials"}, "values": {"is_altermagnet": false, "largest_spin_moment_within_a_sphere_μB": 6.86}, "ground_state": {"method": "r²SCAN", "program": "dft", "energy_above_hull_meV_per_atom": 27, "magnetic_order": "antiferromagnetic", "kind_of_order_is_decided_in_this_method": false}, "notes_on_the_results": {"notes": ["In the calculated order, spins are opposed in all of the Gd–Gd pairs at 4.09 Å and in all at 5.36 Å. The real crystal's pattern can be another.", "It isn't an altermagnet, since an inversion takes one spin's atoms to the other's, which makes the two spins' bands the same at every k-point. None of the orders that were searched is one.", "The remaining notes are on the crystal's structure and ground state.", "The magnetic order is undecided, since the lowest states are too close to rank with confidence."]}}